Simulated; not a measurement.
{"property": "nucleation of a metal on a surface: a small cluster, flat against heaped", "metal": "Ru", "atoms": 3, "substrate": "TiN(111), with a full layer of O in the places of the next N, and H on one O in three", "series": ["Ru clusters on TiN(111), with a full layer of O in the places of the next N, and H on one O in three, by the number of atoms", "Clusters of 3 atoms on TiN(111), with a full layer of O in the places of the next N, and H on one O in three, by the metal", "Clusters of 3 Ru atoms, by the substrate"], "slab": "The slab was cut from the bulk crystal, with 7 atomic layers, of which 4 are Ti. The lowest 3 are held at the bulk's places. A held layer of O covers its back. Its cell has 112 atoms. The full, ordered layer is an idealised ending.", "method": "Plane-wave PAW DFT, with a dipole correction, a 3×3 k-mesh and 0.15 eV of Gaussian smearing, from which the energies are extrapolated to none. r²SCAN+rVV10 (cutoff 570 eV) chose the structures. RPBE (510 eV) and PBEsol (510 eV) relaxed those again wherever they give a value, with no wider search. All are on r²SCAN+rVV10's lattice. In the DFT code each final energy had a search for lower electronic states with collinear spins, which doesn't try every magnetic order. There is no spin–orbit, zero-point or thermal term, and no vibrations were calculated. The free atom is in each method's lowest state, which needn't be the real atom's.", "search": "The learned potentials PET-MAD-S v1.6.0 and PET-OMat-S v1.0.0 (with D3) and a third one relaxed 370 random, grown and altered starts, and any that split or came within 4.3 Å of its periodic image was dropped. r²SCAN+rVV10 at 450 eV on a 2×2 k-mesh shifted off Γ began to relax 19 of their low structures, and went on with 8, of which 3 had the full settings. A potential also chose some of the relaxations' steps, but every structure here ends on DFT's own forces (at most 0.06 eV/Å, or 0.08 in the other relaxed methods).", "definitions": "A cluster is heaped if an atom sits on top of others, or stands over 1.2 Å above one and clearly further from the slab, so an upright one counts. Any other is called flat, and can be tilted, puckered or even three-dimensional. Either may be a saddle. One under which a bond of the slab has parted counts apart, as reacted. Reactions, alloying and defects weren't searched for. But for their difference, the energies are of the lower of flat and heaped, and a positive binding is a gain.", "known_errors": "This method missed our own marks against measurements. In r²SCAN+rVV10, dimers' binding on metals had a median error of 47% (0.09 eV; always guessing the measured median gives 34%), too strong in 6 of 14, with the right sign in 10 of 11 changes over 0.1 eV. Lone atoms' binding, nearly all on metals, had a median error of 26% (0.53 eV; always guessing the measured median gives 15%), too strong in 21 of 26, with the right sign in 48 of 62 changes over 0.1 eV. Whether the flat cluster of six is the lower gave the observed wetting in 50 of 59 pairs, and wrongly said 'wets' in 9 and 'does not wet' in 0, while guessing that metals alone are wetted gets 50. No nitride, silica or passivated face was among these. A search of twice the effort from another seed, on 25 random pairs of this sort, ended over 0.1 eV lower for 8 of 129 structures and as much higher for 1 (by at most 1.2 eV, or 11% of that one's binding against free atoms). It found 6 forms that the first hadn't, and missed 3. With a denser mesh (and a metal one layer thicker) or a wider sheet, the binding per atom of 12 clusters of four against free atoms moved by at most 0.09 eV (2%). Heaped less flat moved by at most 0.11 eV (10% of its mean size), but for one case whose new search missed the lowest heap, by 2.0 eV.", "doubts": ["Some of these results are doubtful; see the notes after them."], "energies_eV": {"heaped less flat, for the whole cluster (positive if flat is lower)": {"r²SCAN+rVV10": -0.73, "RPBE": -1.38, "PBEsol": -0.5}, "binding per atom, against lone adatoms": {"r²SCAN+rVV10": 1.38, "RPBE": 1.67, "PBEsol": 1.0}, "binding of the last atom, against a lone adatom": {"r²SCAN+rVV10": 2.59, "RPBE": 2.97, "PBEsol": 2.02}, "energy per atom over the bulk metal": {"r²SCAN+rVV10": 3.58, "RPBE": 3.28, "PBEsol": 3.99}, "binding per atom, against free atoms": {"r²SCAN+rVV10": 3.09, "RPBE": 2.7, "PBEsol": 3.78}}, "agreement_on_the_sign": {"heaped less flat, for the whole cluster (positive if flat is lower)": "all 3 methods agree", "binding per atom, against lone adatoms": "all 3 methods agree"}, "changes_of_form": ["The methods' values for the flat cluster are of unlike magnetic states, whose atoms' moments sum to 8.5 μB in r²SCAN+rVV10, 8.4 μB in RPBE and 3.5 μB in PBEsol."], "reacted_over_the_lowest_intact_in_r²SCAN+rVV10_eV": -1.79, "structures_in_r²SCAN+rVV10": {"surface_cell_ang": [[10.35, 0.0], [-5.17, 8.96]], "flat": {"shape": "planar", "raised_atoms": 0, "distances_between_neighbours_ang": [2.42, 2.45, 2.45], "each_atom's_nearest_in_the_slab_ang": ["O 2.40, O 2.43, H 2.55", "O 2.36, O 2.66, H 2.71", "O 2.39, O 2.43, H 2.60"], "heights_over_the_clean_slab's_highest_atom_but_H_ang": [1.81, 1.95, 1.81], "largest_move_of_a_slab_atom_but_H_ang": 0.14, "bader_charge_e": 0.8, "atoms'_Hirshfeld_moments_muB": [2.8, 2.9, 2.8], "moment_of_the_cell_muB": 8.8, "work_function_eV": 3.99, "binding_within_the_cluster_lifted_off_and_frozen_eV": 6.46, "binding_of_that_frozen_cluster_to_the_slab_eV": 2.08, "distance_to_its_periodic_image_ang": 7.9, "atoms_from_its_middle_ang": ["Ru -1.21 -0.70 -0.05", "Ru 0.01 1.42 0.09", "Ru 1.21 -0.71 -0.04"], "nearest_slab_atoms_ang": ["O -0.01 2.76 -1.85", "O 0.01 -0.18 -2.04", "O -2.52 -1.62 -1.87", "O 2.54 -1.60 -1.87", "H -2.53 1.31 -0.91", "H 2.52 1.35 -0.91", "H 0.03 -3.10 -0.90", "O -2.61 1.35 -1.89", "Ti -1.72 -0.21 -3.07", "O 2.61 1.35 -1.89", "Ti 0.91 -1.63 -3.07", "Ti 0.81 1.35 -3.06", "O 0.01 -3.15 -1.87"]}, "heaped": {"shape": "planar", "raised_atoms": 1, "distances_between_neighbours_ang": [2.3, 2.35, 2.35], "each_atom's_nearest_in_the_slab_ang": ["O 2.09", "O 2.09", "H 3.95"], "heights_over_the_clean_slab's_highest_atom_but_H_ang": [2.01, 2.01, 4.06], "largest_move_of_a_slab_atom_but_H_ang": 0.07, "bader_charge_e": 0.56, "atoms'_Hirshfeld_moments_muB": [2.1, 2.1, 2.6], "moment_of_the_cell_muB": 7.0, "work_function_eV": 3.5, "binding_within_the_cluster_lifted_off_and_frozen_eV": 6.56, "binding_of_that_frozen_cluster_to_the_slab_eV": 2.72, "distance_to_its_periodic_image_ang": 8.4, "atoms_from_its_middle_ang": ["Ru -1.00 0.57 -0.68", "Ru 0.99 -0.58 -0.68", "Ru 0.01 0.02 1.36"], "nearest_slab_atoms_ang": ["O 1.30 -0.77 -2.74", "O -1.32 0.74 -2.74", "H 1.24 2.14 -1.73", "H -1.27 -2.18 -1.73"]}, "reacted": {"shape": "planar", "distances_between_neighbours_ang": [2.27, 2.37, 2.49], "each_atom's_nearest_in_the_slab_ang": ["O 2.14, H 2.41", "H 1.61, H 1.72, O 2.19, O 2.21", "H 1.90, O 2.09"], "heights_over_the_clean_slab's_highest_atom_but_H_ang": [2.01, 1.51, 1.61], "slab_bonds_parted": {"H–O": 2}, "largest_move_of_a_slab_atom_but_H_ang": 0.2, "bader_charge_e": 1.5, "atoms'_Hirshfeld_moments_muB": [2.2, 0.9, 1.6], "moment_of_the_cell_muB": 4.8, "work_function_eV": 4.25, "distance_to_its_periodic_image_ang": 7.9, "atoms_from_its_middle_ang": ["Ru -0.14 1.27 0.30", "Ru -1.16 -0.82 -0.20", "Ru 1.30 -0.44 -0.10"], "nearest_slab_atoms_ang": ["H -1.94 -0.15 1.04", "H 0.00 -1.31 0.98", "O 2.61 -0.18 -1.70", "O -0.07 1.44 -1.83", "O -0.10 -1.84 -1.82", "O -2.62 -0.22 -1.75", "Ti 0.80 -0.19 -2.70", "Ti -1.79 -1.69 -2.86", "O -2.63 -3.18 -1.83", "H 2.57 2.76 -0.75"]}}, "lone_adatom": {"binding_against_the_free_atom_eV": {"r²SCAN+rVV10": 1.71, "RPBE": 1.03, "PBEsol": 2.78}, "in_r²SCAN+rVV10": {"each_atom's_nearest_in_the_slab_ang": ["O 1.97, O 1.97"], "heights_over_the_clean_slab's_highest_atom_but_H_ang": [0.86], "largest_move_of_a_slab_atom_but_H_ang": 0.3, "bader_charge_e": 0.22, "atoms'_Hirshfeld_moments_muB": [1.1], "moment_of_the_cell_muB": 1.0, "work_function_eV": 3.27}}, "free_atom's_unpaired_electrons": {"r²SCAN+rVV10": 4.0, "RPBE": 4.0, "PBEsol": 4.0}, "bulk_metal_cohesive_energy_eV": {"r²SCAN+rVV10": 6.67, "RPBE": 5.98, "PBEsol": 7.77}, "clean_slab_in_r²SCAN+rVV10": {"work_function_eV": 3.55}, "other_runs": "Those of the lone adatom, the clean slab and the other references are in this pair's record of two atoms, and each smaller cluster's in its own.", "notes_on_the_results": {"doubts": ["With 1, 2 and 3 Ru a reacted structure lies lower in r²SCAN+rVV10, so the intact ones that the energies use are only metastable."]}, "run_times": ["relaxations with a learned potential, and not DFT, 4 runs (115 atoms): 1 to 14 s each on one shared H100.", "search for a cluster's structures on the learned potential PET-MAD-S v1.6.0 (115 atoms): 797 s on 8 vCPUs (AMD EPYC).", "search for a cluster's structures on the learned potential PET-OMat-S v1.0.0 (115 atoms): 324 s on 8 vCPUs (Intel Xeon).", "r²SCAN+rVV10 points of a first look at a cluster, in the DFT code, 6 runs (115 atoms): 119 to 517 s each on 16 vCPUs (AMD EPYC, AMD EPYC 9755, Intel Xeon, Intel Xeon Platinum 8488C).", "r²SCAN+rVV10 points of a first look at a cluster (first steps chosen on PET-OMat-S v1.0.0, corrected to them), in the DFT code, 7 runs (115 atoms): 154 to 530 s each on 16 vCPUs (AMD EPYC, Intel Xeon, Intel Xeon Platinum 8259CL).", "r²SCAN+rVV10 points of a first look at a cluster (first steps chosen on PET-MAD-S v1.6.0, corrected to them), in the DFT code, 6 runs (115 atoms): 128 to 563 s each on 16 vCPUs (AMD EPYC, AMD EPYC 9755, Intel Xeon).", "r²SCAN+rVV10 points that relax a cluster (first steps chosen on PET-OMat-S v1.0.0, corrected to them), in the DFT code, 3 runs (115 atoms): 177 to 2,359 s each on 16 vCPUs (AMD EPYC, Intel Xeon).", "r²SCAN+rVV10 points that relax a cluster (first steps chosen on PET-MAD-S v1.6.0, corrected to them), in the DFT code, 2 runs (115 atoms): 815 to 1,867 s each on 16 vCPUs (Intel Xeon).", "r²SCAN+rVV10 points that relax a cluster, with the search for lower states, in the DFT code (115 atoms): 1,606 s on 32 vCPUs (AMD EPYC 9755).", "r²SCAN+rVV10 points that relax a cluster, with the search for lower states (first steps chosen on PET-OMat-S v1.0.0, corrected to them), in the DFT code (115 atoms): 1,837 s on 32 vCPUs (AMD EPYC 9755).", "r²SCAN+rVV10 points that relax a cluster, with the search for lower states (first steps chosen on PET-MAD-S v1.6.0, corrected to them), in the DFT code (115 atoms): 2,775 s on 32 vCPUs (AMD EPYC 9755).", "RPBE points that relax a cluster, with the search for lower states, in the DFT code (115 atoms): 1,127 s on 32 vCPUs (AMD EPYC 9755).", "PBEsol points that relax a cluster, with the search for lower states, in the DFT code, 2 runs (115 atoms): 967 to 1,048 s each on 32 vCPUs (AMD EPYC, Intel Xeon).", "r²SCAN+rVV10 single points of a cluster lifted off its slab, with the search for lower states, in the DFT code, 2 runs (3 atoms): 288 to 406 s each on 8 vCPUs (AMD EPYC 9755).", "RPBE points that relax a cluster, with the search for lower states (first steps chosen on PET-OMat-S v1.0.0, corrected to them), in the DFT code (115 atoms): 855 s on 32 vCPUs (AMD EPYC 9755).", "PBEsol points that relax a cluster, with the search for lower states (first steps chosen on PET-OMat-S v1.0.0, corrected to them), in the DFT code (115 atoms): 437 s on 32 vCPUs (AMD EPYC)."]}